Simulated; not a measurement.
{"material": "amorphous As₁₆Sb₁₃S₅₉.₆Te₁₁.₄", "family": "chalcogenide glasses", "design": {"Ge": 0, "As": 16, "Sb": 13, "Si": 0, "Ga": 0, "chalcogens": {"S": 84, "Te": 16}}, "nominal_atomic_percent": {"As": 16, "Sb": 13, "S": 59.64, "Te": 11.36}, "method": "One small cell of this glass. Two learned potentials were used, both NEPs fitted to r²SCAN-D3. The second is the first, fitted further with 1,739 structures of Sb with S, Se or Te. The second quenched this cell from the melt, at the density of its own larger glasses. The first's quench, which is also among the runs, only gave the glass's own record its density. r²SCAN-D3 in the DFT code relaxed the atoms without spin, with the volume held, and HSE06 was run on the result. A gap lies between a cell's highest filled and lowest empty levels at Γ. The gap without tail states leaves about four orbitals per hundred atoms out of each band. The formation energy is from the elements' crystals, with no correction. The quench is many orders of magnitude faster than any real melt's, and the glass has no hydrogen or pores, so a deposited film may be denser or lighter. This composition may crystallise or unmix when it is really melted. The potentials' structures are approximate, which can leave the gaps a little too narrow, and the second's haven't been compared with measurements. No glass with Sb and without Ge was compared with measurements.", "check_against_measurements": "None of these values has been checked against measurements.", "atoms_in_the_cell": {"As": 13, "S": 48, "Sb": 11, "Te": 9}, "shows_crystalline_order": false, "formation_energy_ev_per_atom": -0.058, "r2scan_gap_ev": null, "r2scan_gap_without_tail_states_ev": 1.265, "hse06_gap_ev": null, "hse06_gap_without_tail_states_ev": 1.74, "relaxation": {"converged": true, "largest_force_left_ev_per_angstrom": 0.04}, "structure_from_the_learned_potential": {"cubic_cell_side_angstrom": 13.006, "positions_angstrom": {"As": [[4.532, 10.826, 10.915], [8.297, 6.894, 10.852], [2.765, 3.57, 9.051], [8.908, 10.876, 1.706], [1.202, 3.966, 4.168], [7.952, 7.561, 4.055], [0.773, 11.453, 5.21], [1.327, 7.013, 11.555], [10.407, 9.06, 12.31], [1.435, 9.483, 9.043], [3.8, 9.856, 3.0], [10.613, 9.898, 4.864], [7.441, 12.993, 7.544]], "S": [[1.635, 9.247, 2.717], [3.638, 4.966, 6.159], [10.28, 6.064, 7.128], [3.984, 11.037, 0.913], [8.328, 9.367, 0.154], [2.686, 10.888, 6.307], [11.521, 1.441, 0.041], [0.26, 6.533, 0.475], [4.697, 7.872, 2.609], [2.137, 12.502, 11.206], [3.901, 1.631, 9.22], [6.316, 2.567, 5.518], [3.118, 4.538, 1.343], [7.82, 5.338, 0.848], [12.751, 11.959, 7.174], [4.305, 0.18, 3.8], [10.475, 9.478, 2.674], [3.698, 9.302, 5.61], [1.224, 0.702, 4.885], [10.782, 11.33, 12.264], [6.384, 3.32, 11.092], [5.978, 2.46, 1.675], [5.822, 12.61, 11.475], [6.887, 6.237, 5.422], [3.226, 7.706, 12.48], [1.822, 0.767, 1.532], [9.476, 2.168, 2.763], [0.878, 6.148, 4.042], [9.69, 5.04, 10.67], [0.563, 5.164, 7.482], [4.423, 4.784, 8.037], [4.512, 11.208, 8.682], [2.859, 4.334, 11.219], [6.898, 10.597, 2.782], [3.343, 3.925, 3.246], [8.148, 11.26, 8.768], [12.917, 3.579, 2.368], [9.485, 0.618, 6.68], [7.261, 6.441, 8.882], [9.749, 8.589, 10.167], [8.678, 9.026, 5.622], [12.879, 2.312, 9.91], [0.462, 9.139, 11.087], [6.505, 11.741, 5.939], [6.091, 9.134, 10.747], [2.816, 7.708, 8.916], [12.721, 8.701, 7.739], [11.184, 1.198, 9.753]], "Sb": [[6.333, 9.588, 8.327], [2.432, 6.96, 1.778], [3.916, 1.204, 11.694], [6.774, 12.874, 3.739], [12.501, 1.146, 2.327], [2.059, 6.9, 6.509], [1.631, 11.574, 0.454], [6.294, 4.239, 3.623], [7.863, 2.95, 0.223], [8.792, 4.571, 8.372], [12.037, 6.547, 8.811]], "Te": [[4.135, 1.522, 5.774], [9.213, 3.68, 4.521], [11.819, 11.807, 10.126], [0.31, 1.322, 7.066], [9.981, 12.516, 4.589], [10.232, 5.828, 0.846], [12.858, 3.256, 12.262], [5.11, 5.305, 11.455], [10.374, 6.247, 3.676]]}}, "structure_relaxed_by_dft": {"cubic_cell_side_angstrom": 13.006, "positions_angstrom": {"As": [[4.767, 10.759, 11.05], [8.574, 6.914, 10.765], [3.176, 3.372, 8.826], [8.635, 10.991, 1.803], [1.186, 3.964, 4.458], [7.96, 7.496, 4.269], [0.639, 11.204, 5.301], [1.024, 6.987, 11.663], [10.368, 9.366, 12.401], [1.539, 9.559, 9.089], [3.68, 9.876, 2.946], [10.489, 9.866, 5.035], [7.44, 12.938, 7.647]], "S": [[1.51, 9.262, 2.614], [3.821, 5.331, 6.291], [10.551, 6.097, 6.812], [3.961, 11.098, 1.018], [8.218, 9.518, 0.17], [2.642, 10.602, 6.395], [11.379, 1.842, 0.074], [13.006, 6.88, 0.661], [4.554, 7.801, 2.545], [2.494, 12.562, 11.137], [4.402, 1.524, 9.099], [5.981, 2.56, 5.407], [2.837, 4.589, 1.462], [7.739, 5.203, 0.844], [12.528, 11.847, 7.168], [4.167, 0.057, 3.564], [10.267, 9.587, 2.813], [3.283, 8.879, 5.623], [1.188, 0.378, 4.853], [10.773, 11.642, 12.3], [6.612, 3.284, 11.071], [5.937, 2.307, 1.638], [6.211, 12.489, 11.559], [7.105, 6.004, 5.644], [3.029, 7.504, 12.525], [1.796, 1.075, 1.237], [9.482, 2.075, 2.684], [1.093, 6.205, 4.249], [9.909, 5.127, 10.19], [0.664, 5.168, 7.858], [4.674, 4.995, 8.118], [4.504, 11.28, 8.861], [3.015, 4.079, 10.999], [6.741, 10.586, 2.894], [3.133, 3.65, 3.222], [8.249, 11.106, 8.649], [12.68, 3.579, 2.842], [9.408, 0.633, 6.65], [7.432, 6.87, 8.829], [9.843, 8.772, 10.239], [8.634, 8.874, 5.883], [0.42, 2.159, 10.224], [0.434, 9.158, 11.068], [6.337, 11.831, 6.04], [6.182, 8.974, 10.646], [2.976, 7.807, 9.047], [0.071, 8.667, 7.446], [11.736, 1.217, 9.526]], "Sb": [[6.246, 9.632, 8.288], [2.305, 7.022, 1.855], [4.413, 1.171, 11.574], [6.642, 12.926, 3.859], [12.566, 1.163, 2.174], [2.039, 6.961, 6.883], [1.699, 11.781, 0.304], [6.071, 4.091, 3.418], [7.874, 2.805, 0.231], [8.605, 5.003, 7.815], [11.891, 6.651, 8.793]], "Te": [[3.776, 1.437, 5.495], [8.928, 3.643, 4.268], [11.904, 11.82, 10.159], [0.086, 1.212, 6.982], [9.928, 12.445, 4.655], [10.094, 5.765, 0.785], [12.7, 3.532, 12.109], [5.128, 5.133, 11.532], [10.35, 6.125, 3.55]]}}, "notes_on_the_results": {"why_null": "Values of r2scan_gap_ev and hse06_gap_ev that aren't known to be sound are left out."}, "run_times": ["the first learned potential's quench at 0.5 K/ps in LAMMPS, 4 melts to a run, 4 runs (399 to 401 atoms): 5,185 to 7,538 s each on 4 vCPUs (AMD EPYC, Intel Xeon).", "the second learned potential's quench at 0.5 K/ps in LAMMPS, 16 melts to a run: 8,903 s on 16 vCPUs (AMD EPYC).", "the second learned potential's quench of small cells in LAMMPS, 6 cells to a run: 144 s on 8 vCPUs (AMD EPYC).", "r²SCAN-D3 relaxation of the atoms in the DFT code, 6 cells to a run: 210 s on 16 vCPUs (AMD EPYC).", "HSE06 single point, 6 cells to a run: 264 s on 16 vCPUs (Intel Xeon).", "r²SCAN-D3 single point, 6 cells to a run: 74 s on 16 vCPUs (Intel Xeon)."]}